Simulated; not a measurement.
{"material": "6H SiC(0001)B on I4₁/amd CaCrO₄(110)", "family": "junctions of semiconductors and insulators", "design": {"substrate": "CaCrO4", "film": "SiC 6H", "fit": 1}, "method": "One abrupt interface between two stoichiometric slabs in vacuum, at 0 K, with the film strained to the substrate. Indices are on the axes of each space group's standard setting. Each crystal was relaxed beforehand in r²SCAN+rVV10 in VASP. The learned potential PET-MAD ranked its faces and endings, and with D3 chose the arrangement, and but for magnetic metals and some other magnets set the film's thinning and inner displacements and each slab's far face, which DFT holds as they are. r²SCAN+rVV10 in our DFT code (PAW, 480 eV, dipole correction) relaxed up to 6 Å on each side of the interface, and the same atoms of each slab alone, for up to three pairs of endings. The values are those of the pair with the highest work of separation less the cost of its two cuts, which is the potential's less what the bare slabs gain in DFT. Band edges are those of the unstrained bulk crystals in HSE06, plus any spin–orbit shift from r²SCAN in VASP, lined up by the atoms' potentials in each slab's middle, and followed to the interface along any field there.", "check_against_measurements": {"summary": "The valence offsets were compared with published measurements on 103 pairs, whatever face was measured, and the conduction offsets on 40, many of them derived from measured gaps. They were 0.91 and 0.93 eV off (root mean square). Half of the valence offsets were within 0.38 eV, but 19 missed by over 1 eV, and the worst by 3.9 eV. Sorted afterwards, those with a face that is said to be made neutral by a partly filled plane, or with a warning of a field, did no better than predicting no change, and those with a gap of over 6 eV were about 1.2 eV off. The work and the dipole are unchecked. About a fifth of the library was added after this comparison: most of its magnets, ordered alloys and semimetals, every crystal of over 24 atoms, and those with Pr, Nd or a noble gas.", "properties": {"valence offset": {"bar": "missed, with a mean error in a change of 0.92 eV, against a bar of 0.35 and 1.76 for predicting no change", "least_change_taken_as_resolved": "0.95 eV"}, "conduction offset": {"bar": "missed, with a mean error in a change of 0.70 eV, against a bar of 0.35 and 1.42 for predicting no change", "least_change_taken_as_resolved": "0.95 eV"}}}, "known_limit": "Our DFT code often warns that a k-mesh, which is shifted off Γ, lacks the crystal's symmetry. For 107 bulk crystals with that warning, the HSE06 gaps were within 0.1 eV of VASP's. Its effect on the slabs is untested.", "warnings": ["Nothing tests how far the two crystals would react in time, or whether this interface could be grown. Other faces, endings or oxygen contents can give very different values."], "caution": "Some of these results are doubtful; see the notes after them.", "substrate": {"formula": "CaCrO4", "space_group": "I4_1/amd", "lattice_lengths_A": [7.217, 7.217, 6.256], "face": "(110)", "cells_in_the_ending": 1, "outer_planes_before_relaxing": "O₂, CaCr at 0.9 Å, O₂ at 1.9 Å, O₂ at 2.6 Å", "on_the_relaxed_bare_face": "each element's outermost atom lies at a depth of 0.0 Å for O, 0.9 Å for Cr and 1.1 Å for Ca", "hse06_gap_eV": 3.56, "r2scan_rvv10_gap_without_spin_orbit_coupling_eV": 2.47, "spin_orbit_coupling_included": false, "bare_ionisation_energy_eV": 8.54, "bare_electron_affinity_eV": 4.98}, "film": {"formula": "SiC", "space_group": "P6_3mc (6H)", "lattice_lengths_A": [3.074, 3.074, 15.086], "face": "(0001)B", "cells_in_the_ending": 4, "outer_planes_before_relaxing": "C₃, Si₄ at 0.6 Å, C₄ at 2.5 Å", "on_the_relaxed_bare_face": "each element's outermost atom lies at a depth of 0.0 Å for C and 0.5 Å for Si", "note": "The lattice lengths are the unstrained crystal's, and the bare levels the strained film's.", "hse06_gap_eV": 2.91, "r2scan_rvv10_gap_without_spin_orbit_coupling_eV": 2.36, "spin_orbit_coupling_included": false, "bare_ionisation_energy_eV": 7.02, "bare_electron_affinity_eV": 4.11}, "fit": "4 cells of SiC(0001)B on 1 of CaCrO₄(110), with [2-1-10] along [1-1-1], in 31.9 Å² and 120 atoms; the film is strained by +1.8% and −4.2% in the plane and +0.3% along its normal", "values": {"valence_offset_eV": 2.45, "conduction_offset_eV": 1.81, "work_of_separation_J_per_m2": 3.08, "shortest_distance_across_A": 1.79, "interface_dipole_eV": 0.94, "alignment": "staggered (type II), with the lower conduction edge in CaCrO₄ and the higher valence edge in SiC"}, "standard_errors": {"valence_offset_eV": 0.12, "conduction_offset_eV": 0.12, "interface_dipole_eV": 0.12}, "definitions": {"valence_offset_eV": "The film's valence edge less the substrate's.", "conduction_offset_eV": "The film's conduction edge less the substrate's.", "work_of_separation_J_per_m2": "The energy to part the interface into two relaxed slabs, with the film still strained.", "shortest_distance_across_A": "The shortest distance between an atom of the substrate and one of the film.", "interface_dipole_eV": "How far joining raises the film's levels against the substrate's, from where a common vacuum level puts them.", "standard_errors": "Rough allowances for tied endings, a field in a slab, charge in r²SCAN's bands or a semimetal's gap on the k-mesh. They aren't statistical, and leave out the method's own error."}, "search": ["the learned potential PET-MAD, with D3's dispersion, relaxed 30 placings of 3 pairs of endings, and has a work of separation of 2.99 J/m² for this one", "CaCrO₄ ends, before relaxing and in one cell of its face, in O₂, CaCr at 0.9 Å, O₂ at 1.9 Å, O₂ at 2.6 Å", "SiC(0001)B is made neutral by a partly filled outer plane, and ends, before relaxing and in 4 cells of its face, in C₃, Si₄ at 0.6 Å, C₄ at 2.5 Å"], "other_endings": ["in the same DFT with SiC ending in Si, C₄ at 1.9 Å, Si₄ at 2.5 Å, which ranks 1.21 J/m² behind: valence offset +2.31 eV, conduction offset +1.66 eV, dipole −0.56 eV and work of separation 1.68 J/m², with a bare ionisation energy of 5.68 eV for SiC and C–O nearest across (its joined cell's furthest atom, of O, moved 1.21 Å; less sure, for a field in a slab, next to no gap in the joined cell, states deep in a bare slab's gap, a rearranged joined cell, a rearranged bare slab and the start of a reaction or of mixing)", "in the same DFT with SiC ending in Si, C₄ at 1.9 Å, Si₄ at 2.5 Å, which ranks 1.60 J/m² behind: valence offset +2.87 eV, conduction offset +2.23 eV, dipole −0.06 eV and work of separation 1.29 J/m², with a bare ionisation energy of 5.61 eV for SiC and Si–O nearest across (its joined cell's furthest atom, of Si, moved 1.90 Å; less sure, for a field in a slab, next to no gap in the joined cell, states deep in a bare slab's gap, a rearranged joined cell and a rearranged bare slab)"], "bonding": "shortest distance across 1.79 Å (Si–O, the film's atom first); contacts within 1.17 times their covalent radii and 0.7 Å of both atoms' shortest: Si–O 9.4 per nm² at 1.79–1.92 Å, C–Cr 3.1 per nm² at 2.00 Å, C–Ca 3.1 per nm² at 2.52 Å", "structure": {"cell_A": [[5.986, 0.0, 0.0], [-2.716, 5.334, 0.0], [0.0, 0.0, 57.6]], "symbols": "O O Ca Cr O O O O Ca Cr O O O O Ca Cr O O O O Ca Cr O O O O Ca Cr O O O O Ca Cr O O O O Ca Cr O O O O Ca Cr O O C Si Si Si Si C C C C Si Si Si Si C C C C Si Si Si Si C C C C Si Si Si Si C C C C Si Si Si Si C C C C Si Si Si Si C C C C Si Si Si Si C C C C Si Si Si Si C C C C Si Si Si Si C C C", "substrate_atoms": 48, "positions_from_the_learned_potential_A": [[4.77, 1.31, 7.22], [-1.49, 4.01, 7.21], [0.27, 5.33, 8.29], [4.63, 2.66, 8.11], [3.27, 2.35, 9.02], [-0.01, 2.98, 9.04], [1.31, 0.36, 9.8], [1.95, 4.98, 9.81], [1.63, 2.67, 10.68], [3.27, 5.33, 10.72], [-0.25, 1.33, 11.64], [3.52, 4.0, 11.64], [0.54, 4.01, 12.33], [2.73, 1.33, 12.33], [-1.36, 2.67, 13.25], [2.99, -0.0, 13.25], [-1.04, 4.96, 14.18], [4.31, 0.38, 14.18], [2.95, 3.04, 14.88], [0.32, 2.29, 14.88], [0.0, 0.0, 15.8], [1.63, 2.67, 15.8], [1.37, 4.01, 16.73], [1.9, 1.32, 16.73], [4.89, 1.32, 17.43], [-1.62, 4.01, 17.43], [0.28, 5.33, 18.35], [-1.36, 2.67, 18.35], [3.31, 2.29, 19.28], [-0.04, 3.04, 19.28], [1.32, 0.38, 19.98], [1.95, 4.96, 19.98], [1.63, 2.67, 20.9], [0.0, 0.0, 20.9], [-0.27, 1.34, 21.81], [3.52, 4.02, 21.88], [0.47, 4.03, 22.44], [2.64, 1.38, 22.61], [-1.33, 2.64, 23.45], [2.99, 0.0, 23.4], [-0.95, 4.87, 24.42], [4.39, 0.37, 24.17], [2.97, 2.87, 25.72], [0.28, 2.12, 25.47], [3.25, 5.24, 25.79], [1.43, 2.94, 26.32], [1.03, 4.47, 26.31], [4.42, 2.76, 28.54], [4.35, 0.94, 50.39], [-0.26, 1.72, 49.27], [3.05, 1.74, 49.25], [1.56, 4.7, 49.27], [-1.42, 4.48, 48.67], [4.43, 2.74, 48.41], [1.43, 2.73, 48.91], [2.79, 0.06, 48.41], [5.8, 0.05, 48.4], [4.4, 2.73, 46.54], [1.41, 2.75, 46.73], [2.78, 0.08, 46.54], [5.76, 0.08, 46.54], [4.29, 0.98, 45.94], [1.29, 1.01, 45.98], [-0.05, 3.64, 45.98], [2.91, 3.64, 45.98], [4.3, 0.97, 44.07], [1.31, 0.97, 44.07], [-0.05, 3.64, 44.07], [2.95, 3.64, 44.07], [4.42, 2.73, 43.43], [1.43, 2.73, 43.43], [2.79, 0.07, 43.43], [5.78, 0.07, 43.43], [4.43, 2.73, 41.55], [1.44, 2.73, 41.55], [2.8, 0.06, 41.55], [5.79, 0.06, 41.55], [-0.08, 1.82, 40.91], [2.91, 1.82, 40.91], [1.56, 4.49, 40.91], [-1.44, 4.49, 40.91], [-0.07, 1.82, 39.03], [2.93, 1.82, 39.03], [1.57, 4.48, 39.03], [-1.43, 4.48, 39.03], [4.4, 0.91, 38.39], [1.41, 0.91, 38.39], [0.05, 3.58, 38.39], [3.05, 3.58, 38.39], [4.39, 0.92, 36.5], [1.4, 0.92, 36.5], [0.04, 3.59, 36.5], [3.03, 3.59, 36.5], [-0.08, 1.83, 35.86], [2.91, 1.83, 35.86], [1.55, 4.49, 35.86], [-1.44, 4.49, 35.86], [-0.09, 1.83, 33.98], [2.9, 1.83, 33.98], [1.54, 4.5, 33.98], [-1.45, 4.5, 33.98], [4.42, 2.74, 33.35], [1.42, 2.74, 33.36], [2.78, 0.07, 33.34], [5.77, 0.07, 33.35], [4.39, 2.75, 31.48], [1.4, 2.74, 31.48], [2.75, 0.09, 31.45], [5.75, 0.09, 31.46], [4.28, 1.0, 30.84], [1.27, 1.01, 30.85], [-0.08, 3.65, 30.84], [2.91, 3.65, 30.83], [4.31, 0.88, 28.95], [1.3, 0.95, 28.93], [-0.02, 3.69, 28.96], [2.93, 3.69, 28.94], [1.42, 2.72, 28.29], [2.78, 0.08, 28.46], [5.8, 0.07, 28.34]], "relaxed_positions_A": [[4.77, 1.31, 7.22], [-1.49, 4.01, 7.21], [0.27, 5.33, 8.29], [4.63, 2.66, 8.11], [3.27, 2.35, 9.02], [-0.01, 2.98, 9.04], [1.31, 0.36, 9.8], [1.95, 4.98, 9.81], [1.63, 2.67, 10.68], [3.27, 5.33, 10.72], [-0.25, 1.33, 11.64], [3.52, 4.0, 11.64], [0.54, 4.01, 12.33], [2.73, 1.33, 12.33], [-1.36, 2.67, 13.25], [2.99, 0.0, 13.25], [-1.04, 4.96, 14.18], [4.31, 0.38, 14.18], [2.95, 3.04, 14.88], [0.32, 2.29, 14.88], [0.0, 0.0, 15.8], [1.63, 2.67, 15.8], [1.37, 4.01, 16.73], [1.9, 1.32, 16.73], [4.89, 1.32, 17.43], [-1.62, 4.01, 17.43], [0.28, 5.33, 18.35], [-1.36, 2.67, 18.35], [3.31, 2.29, 19.28], [-0.04, 3.04, 19.28], [1.32, 0.38, 19.98], [1.95, 4.96, 19.98], [1.63, 2.67, 20.9], [0.0, 0.0, 20.9], [-0.28, 1.34, 21.81], [3.52, 4.02, 21.86], [0.46, 4.02, 22.44], [2.64, 1.38, 22.59], [-1.34, 2.64, 23.5], [2.98, -0.0, 23.39], [-0.96, 4.89, 24.4], [4.39, 0.36, 24.15], [2.97, 2.9, 25.64], [0.28, 2.12, 25.42], [3.23, 5.25, 25.8], [1.44, 2.94, 26.26], [1.0, 4.47, 26.3], [4.44, 2.75, 28.52], [4.37, 0.94, 50.37], [-0.25, 1.72, 49.25], [3.07, 1.74, 49.23], [1.58, 4.7, 49.25], [-1.4, 4.48, 48.65], [4.44, 2.73, 48.39], [1.45, 2.73, 48.9], [2.8, 0.06, 48.39], [5.82, 0.05, 48.39], [4.42, 2.73, 46.52], [1.43, 2.75, 46.71], [2.8, 0.08, 46.52], [5.78, 0.08, 46.52], [4.3, 0.98, 45.92], [1.31, 1.0, 45.96], [-0.03, 3.64, 45.96], [2.92, 3.64, 45.96], [4.32, 0.97, 44.05], [1.33, 0.97, 44.05], [-0.03, 3.64, 44.05], [2.96, 3.64, 44.05], [4.44, 2.73, 43.41], [1.45, 2.73, 43.41], [2.8, 0.06, 43.41], [5.8, 0.06, 43.41], [4.45, 2.73, 41.53], [1.45, 2.73, 41.53], [2.81, 0.06, 41.53], [5.81, 0.06, 41.53], [-0.06, 1.82, 40.89], [2.93, 1.82, 40.89], [1.57, 4.49, 40.89], [-1.42, 4.49, 40.89], [-0.05, 1.82, 39.01], [2.94, 1.82, 39.01], [1.58, 4.48, 39.01], [-1.41, 4.48, 39.01], [4.42, 0.91, 38.37], [1.43, 0.91, 38.37], [0.07, 3.58, 38.37], [3.06, 3.58, 38.37], [4.4, 0.92, 36.49], [1.41, 0.92, 36.49], [0.05, 3.59, 36.49], [3.05, 3.59, 36.49], [-0.07, 1.82, 35.85], [2.93, 1.82, 35.85], [1.57, 4.49, 35.85], [-1.42, 4.49, 35.85], [-0.08, 1.83, 33.96], [2.92, 1.83, 33.96], [1.56, 4.5, 33.96], [-1.43, 4.5, 33.96], [4.43, 2.74, 33.34], [1.44, 2.74, 33.34], [2.8, 0.07, 33.33], [5.79, 0.07, 33.33], [4.41, 2.74, 31.46], [1.42, 2.74, 31.46], [2.78, 0.09, 31.43], [5.78, 0.09, 31.44], [4.3, 1.0, 30.82], [1.3, 1.0, 30.82], [-0.06, 3.64, 30.82], [2.93, 3.64, 30.81], [4.33, 0.87, 28.93], [1.32, 0.93, 28.9], [-0.0, 3.68, 28.94], [2.95, 3.68, 28.92], [1.44, 2.7, 28.25], [2.81, 0.05, 28.39], [5.82, 0.06, 28.31]], "largest_force_eV_per_A": 0.027}, "notes_on_the_results": {"warnings": ["The slab of SiC carries a field, by which its levels are put 0.78 eV higher at the interface than in its middle. The values are less sure for that.", "Alone, the slab of SiC has states deep in its gap, as a face that isn't fully reconstructed does. Its bare levels, the dipole and the work may therefore be far from a real surface's, and so may the line-up where the crystals hardly bond.", "The joined cell has next to no gap in r²SCAN, so the offsets depend on how the states there are filled.", "The joined cell has rearranged, moving an atom of O in CaCrO₄ by 3.3 Å, and another search could end elsewhere.", "The crystals have begun to react or mix, and the values include that. These atoms have lost at least half of their shortest bonds to their own crystal, and are bonded to the other: 1 O of CaCrO₄ (from Cr to Si)."]}, "run_times": ["structure search with the learned potential PET-MAD and D3 (120 atoms): 552 s on 16 vCPUs (AMD EPYC).", "r²SCAN+rVV10 potentials and edges of a bulk crystal in our DFT code, 2 runs (12 atoms): 6 to 10 s each on 16 vCPUs (AMD EPYC, Intel Xeon).", "HSE06 band edges of a bulk crystal in our DFT code, 2 runs (12 atoms): 11 to 13 s each on 16 vCPUs (Intel Xeon).", "r²SCAN+rVV10 relaxation of a slab in our DFT code, 7 runs (48 to 120 atoms): 57 to 540 s each on 16 vCPUs (AMD EPYC).", "r²SCAN+rVV10 single point of a slab in our DFT code, 7 runs (48 to 120 atoms): 20 to 115 s each on 16 vCPUs (AMD EPYC, Intel Xeon)."]}